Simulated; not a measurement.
{"reaction": "Pt(acac)2 + Al(C2H5)3 → Pt(C2H5)(acac) + Al(C2H5)2(acac)", "what": "Exchange of ligands in the gas: acac on Pt changes places with C2H5 on the Al of Al(C2H5)3.", "abbreviations": {"acac": "acetylacetonate, C5H7O2"}, "about": "One reaction of two uncharged molecules in the gas. The first is a precursor for atomic layer or chemical vapour deposition, a fragment of one or the product of its earlier exchanges, and the other a co-reactant, etchant, by-product or radical that it may meet. Such reactions run where doses overlap, and are only analogues of those on a surface. The reaction was listed by rule, so the same pair may react faster in another way, and its molecules may never have been made. Each is taken as a monomer, though some, such as BH3 and many of Al's, dimerise. Formulas show which atoms are joined, and no multiple bonds.", "method": {"program": "PySCF 2.15.1, in Gaussian basis sets with density fitting. Elements beyond Kr have scalar-relativistic core potentials, and lighter ones no relativity.", "search": "The learned potential OrbMol-v2 searched each molecule's shapes, conformers and spins. It sought the path from random guesses with the bonds half made, and by drawing the free molecules together, and followed each saddle down on both sides. Isomers of one complex are taken to interconvert freely.", "structures": "The lowest few forms of each molecule and the lowest path's saddles were relaxed in ωB97X-D3(BJ), in def2-TZVP with def2-SVP on C and H. So were that path's intermediates, and the reactants' complex and the deepest one where the potential binds them by over 34 kJ/mol, in one whole spin. That functional also gave the harmonic vibrations (by finite differences), the dipoles, the Mayer bond orders and the Hirshfeld charges, whose free atoms are spherical, spin-restricted Hartree–Fock ones.", "energies": "Single points on those structures in def2-TZVPD, with no counterpoise correction. ωB97M-V is the main method, and each molecule has the spin that is lowest in it. Open shells are unrestricted, and so is a singlet saddle, pair's complex or molecule with a partly filled d shell, where ωB97X-D3(BJ) finds that lower. Those states were tested for stability only in that functional, from which the others start. The d⁰ molecules of Cr, Ru and Os were tested too, unless a doubt says otherwise, but are taken as open shells only where all four functionals prefer that by 8 kJ/mol or more, since exact exchange favours it. Other singlet molecules are restricted and untested. r²SCAN has no exact exchange, and usually puts barriers too low. Spin–orbit coupling is left out, but for the levels of free O, OH and halogen atoms, which are from separate first-order PBE0 runs in our DFT code.", "thermal_terms": "Ideal gases at 1 bar, of rigid rotors with unscaled harmonic vibrations, each in one conformer. The entropy of modes under about 100 cm⁻¹ is damped by Grimme's formula. All the methods share these terms.", "rates": "Transition-state theory from the free reactants over each saddle, with Eckart's tunnelling. That is in series with their meeting, as hard spheres 5 Å across, and with the products' parting, by detailed balance with such a meeting (or for a single product, with its falling apart at kT/h). They're forward rates, in the limit of high pressure, with any complex in a steady state. An error of 10 kJ/mol changes one eightfold at 300 °C. The shared entropies' error can be tenfold too, and isn't in the spread."}, "known_errors": ["Against measurements on small molecules, ωB97M-V missed three of our five marks. Its reaction enthalpies are off by 7 kJ/mol on average (8%) in 27 cases with no transition metal, which passed, and by 20 (24%) in 14 with one, which missed. Its 16 rates of abstraction are off threefold on average, which passed. Its 12 other rates are off twentyfold, and their changes between like cases by 106%, which missed. The worst are its only two of transition metals: Ti(NMe2)4 with NH3 is ten million times too slow, for no known reason, and Fe(CO)4 with H2, which changes spin, 20,000 times too fast. Its 20 activation energies are off by 7 kJ/mol (42%), which missed. In that order CCSD(T), which lacks that Ti case, is off by 6%, 16%, elevenfold, eightfold and 21%. Four more cases have no calculated rate. Nearly all the rates are of silanes and germanes, and none is of Mo, W, Ru, Rh or Ir, nor of an exchange between centres, a silylation, an addition to an oxo or a transfer of O.", "In 47 random cases with a rate, most of them small, a separate search from other random starts gave one over ten times higher in 1 (2%), by 300,000 times, and over ten times lower in 2.", "DFT refines only the potential's lowest saddle for a stage, unless that fails. "], "molecules": {"Pt(acac)2": {"spin": "singlet", "reacting_bonds": ["Pt–O 1.99 Å, order 0.60; summed over that group's 2 donor atoms, 1.21"], "charges_e": ["Pt +0.34"], "dipole_D": 0.0, "symmetry_number": 4}, "Al(C2H5)3": {"spin": "singlet", "reacting_bonds": ["Al–C 1.96 Å, order 1.03"], "charges_e": ["Al +0.57"], "dipole_D": 0.0, "symmetry_number": 3}, "Pt(C2H5)(acac)": {"spin": "singlet", "reacting_bonds": ["Pt–C 2.01 Å, order 0.95"], "charges_e": ["Pt +0.25"], "dipole_D": 0.42, "symmetry_number": 1}, "Al(C2H5)2(acac)": {"spin": "singlet", "reacting_bonds": ["Al–O 1.85 Å, order 0.67; summed over that group's 2 donor atoms, 1.35"], "charges_e": ["Al +0.49"], "dipole_D": 4.34, "symmetry_number": 2}}, "reaction_enthalpy_at_298_K_kJ_mol": {"ωB97M-V": -150.1, "PW6B95-D3(BJ)": -152.2, "PBE0-D3(BJ)": -146.6, "r²SCAN-D4": -146.4, "range": "5.8 kJ/mol, 4% of their mean size", "signs": "agree"}, "of_which_zero_point_kJ_mol": -2.6, "reaction_entropy_at_298_K_J_mol_K": 3.7, "ωB97M-V_reaction_free_energy_at_1_bar_kJ_mol": {"100 °C": -151.9, "200 °C": -153.1, "300 °C": -154.3, "400 °C": -155.7}, "paths": [{"whole_spin": "singlet", "tries": 296, "path": "The lowest found. A lower one may exist.", "stages": [{"saddle_between": "the reactants' complex and the products' complex, by descents in DFT", "imaginary_mode_cm-1": "226i", "enthalpy_over_the_free_reactants_at_298_K_kJ_mol": {"ωB97M-V": 13.3, "PBE0-D3(BJ)": 21.8, "r²SCAN-D4": 17.1, "range": "8.5 kJ/mol, 49% of their mean size", "signs": "agree"}, "of_which_zero_point_kJ_mol": 3.8, "entropy_at_298_K_J_mol_K": -201.3, "parting": ["Pt–O 2.00 Å, order 0.54; summed over that group's 2 donor atoms, 0.69", "Al–C 2.03 Å, order 0.85"], "forming": ["Pt–C 2.63 Å, order 0.20", "Al–O 1.88 Å, order 0.52"], "charge_on_the_first_reactants_atoms_e": 0.32, "structure_Å": "Pt 0.00 0.00 0.00; C 2.93 2.92 0.91; H 2.78 3.58 0.04; H 2.38 3.37 1.75; H 4.00 2.87 1.15; C 2.34 1.57 0.60; O 1.08 1.60 0.39; C 3.16 0.43 0.56; H 4.22 0.58 0.76; C 2.75 -0.88 0.28; C 3.76 -2.00 0.26; H 3.74 -2.49 -0.72; H 3.48 -2.75 1.01; H 4.78 -1.64 0.47; O 1.56 -1.26 0.04; C -2.68 -3.33 -0.28; H -3.28 -3.14 -1.19; H -3.33 -3.81 0.46; H -1.85 -3.99 -0.55; C -2.15 -2.00 0.20; O -1.09 -1.63 -0.39; C -2.87 -1.32 1.22; H -3.69 -1.89 1.67; C -2.72 -0.02 1.66; C -3.63 0.53 2.73; H -4.31 -0.23 3.13; H -3.01 0.95 3.54; H -4.21 1.36 2.30; O -1.85 0.82 1.21; Al -2.06 2.15 -0.11; C -1.17 3.79 0.57; H -0.21 3.95 0.05; H -1.81 4.66 0.32; C -0.94 3.76 2.09; H -0.47 4.69 2.48; H -0.28 2.92 2.38; H -1.88 3.63 2.65; C -1.26 1.42 -1.82; H -1.48 2.45 -2.20; H -0.19 1.33 -2.08; C -2.10 0.43 -2.64; H -1.72 -0.60 -2.52; H -3.15 0.42 -2.32; H -2.09 0.65 -3.72; C -4.02 2.30 -0.37; H -4.45 2.78 0.52; H -4.51 1.31 -0.45; C -4.37 3.15 -1.60; H -3.89 4.15 -1.55; H -4.02 2.68 -2.54; H -5.46 3.33 -1.72"}], "lowest_complexes_found": [{"what": "the products' complex", "enthalpy_over_the_free_reactants_at_298_K_kJ_mol": {"ωB97M-V": -212.9, "PW6B95-D3(BJ)": -213.0, "PBE0-D3(BJ)": -205.0, "r²SCAN-D4": -211.1, "range": "8.0 kJ/mol, 4% of their mean size", "signs": "agree"}, "entropy_at_298_K_J_mol_K": -192.7, "parting": ["Pt–O 2.05 Å, order 0.32", "Al–C 3.74 Å, order 0.00"], "forming": ["Pt–C 2.03 Å, order 1.05", "Al–O 1.88 Å, order 0.65; summed over that group's 2 donor atoms, 1.22"], "other_bonds_between_the_two": ["Pt–Al 3.01 Å, order 0.13"], "charge_on_the_first_reactants_atoms_e": 0.2}, {"what": "the reactants' complex", "enthalpy_over_the_free_reactants_at_298_K_kJ_mol": {"ωB97M-V": -72.5, "PW6B95-D3(BJ)": -68.8, "PBE0-D3(BJ)": -63.0, "r²SCAN-D4": -63.1, "range": "9.5 kJ/mol, 14% of their mean size", "signs": "agree"}, "entropy_at_298_K_J_mol_K": -193.3, "parting": ["Pt–O 2.01 Å, order 0.55; summed over that group's 2 donor atoms, 0.99", "Al–C 1.98 Å, order 1.03"], "forming": ["Pt–C 3.46 Å, order 0.00", "Al–O 2.02 Å, order 0.37"], "charge_on_the_first_reactants_atoms_e": 0.38}]}], "rates": {"°C": [100, 200, 300, 400], "log10_rate_constant_cm3_per_molecule_and_s": {"ωB97M-V": [-18.8, -18.2, -17.8, -17.5], "PBE0-D3(BJ)": [-20.0, -19.2, -18.6, -18.2], "r²SCAN-D4": [-19.3, -18.7, -18.2, -17.8], "range": [1.2, 1.0, 0.8, 0.7]}, "ωB97M-V_log10_chance_per_collision": [-9.2, -8.7, -8.3, -8.0], "ωB97M-V_limited_at_300_°C_by": "a saddle", "ωB97M-V_tunnelling_factor_at_the_highest_saddle": [1.0, 1.0, 1.0, 1.0]}, "doubts": ["Some of these results are doubtful; see the notes after them."], "notes_on_the_results": {"doubts": ["In ωB97X-D3(BJ) Pt(C2H5)(acac) has a singlet form at least 50 kJ/mol lower, in which one C–H bond has parted, so it may not last.", "The singlet saddle didn't converge in PW6B95-D3(BJ)."]}, "run_times": ["search over shapes, conformers and spins, with the learned potential OrbMol-v2, 2 runs (29 atoms): 95 to 145 s each on 16 vCPUs (AMD EPYC).", "ωB97X-D3(BJ) relaxations and vibrations, and single points in four functionals, in PySCF, 2 runs (29 atoms): 1,749 to 3,255 s each on 16 vCPUs (AMD EPYC).", "search over shapes, conformers and spins, with the learned potential OrbMol-v2, 2 runs (22 atoms): 69 to 98 s each on 4 vCPUs (AMD EPYC, Intel Xeon).", "ωB97X-D3(BJ) relaxations and vibrations, and single points in four functionals, in PySCF, 2 runs (22 atoms): 856 to 1,718 s each on 8 vCPUs (AMD EPYC).", "search for a reaction's path, with the learned potential OrbMol-v2 (51 atoms): 6,887 s on 16 vCPUs (AMD EPYC).", "a saddle search in PySCF, with no result as it passed its time limit: 60,004 s on 32 vCPUs (AMD EPYC).", "ωB97X-D3(BJ) saddle search and vibrations, and single points in four functionals, in PySCF (51 atoms): 52,559 s on 60 vCPUs (AMD EPYC).", "ωB97X-D3(BJ) relaxation of a complex, its vibrations, and single points in four functionals, in PySCF, 2 runs (51 atoms): 16,242 to 19,247 s each on 32 vCPUs (AMD EPYC).", "search for a reaction's path, with the learned potential OrbMol-v2 (51 atoms): 6,015 s on 32 vCPUs (AMD EPYC)."]}